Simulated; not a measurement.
{"formula": "Sr6Bi2O11", "space_group": "P1", "property": "Raman spectrum", "method": {"name": "harmonic modes at Γ, from force constants, Born charges and Raman tensors by perturbation theory in r²SCAN, with Placzek's formula for a powder's areas at 532 nm and 300 K, off resonance", "program": "The DFT code, with our own scripts for the modes, their symmetries and their areas", "known_error": "In our tests on 40 insulators, half of 110 measured Raman lines were met within 1.4%, and nine in ten within 7%; the line of largest area was the one that is measured strongest in 8 of 10 crystals (whose spectra we took from memory), and no efficiency was set against a measured one."}, "notes": ["Strongest means of largest area. Widths aren't calculated, and a narrow line may stand taller.", "Only a few kinds of bond are examined in naming a mode's motion, so it may also stretch others.", "Polar modes are given at their transverse frequencies, with only the Raman area that is scattered within about 15 cm⁻¹ of those. Their longitudinal and oblique waves scatter at other frequencies, and are left out of the lines, the total and the shares.", "The vibrations are calculated without spin–orbit coupling, which can shift them with such heavy atoms.", "Stability away from Γ wasn't calculated.", "The remaining notes are on the crystal's structure and ground state.", "The gap in r²SCAN is typically 20 to 30% too narrow, by our tests."], "caution": "Some of these results are doubtful; see the notes after them.", "structure": {"cell": {"a": 6.062, "b": 6.078, "c": 19.614, "alpha": 81.72, "beta": 82.38, "gamma": 60.26}, "sites": [["Sr", "1a", 0, 0, 0], ["Sr", "1a", 0.0226, 0.0851, 0.8166], ["Sr", "1a", 0.1755, 0.2592, 0.4023], ["Sr", "1a", 0.2254, 0.3612, 0.2188], ["Sr", "1a", 0.3082, 0.315, 0.0292], ["Sr", "1a", 0.3824, 0.4451, 0.6904], ["Sr", "1a", 0.4676, 0.5898, 0.5008], ["Sr", "1a", 0.5226, 0.6326, 0.3185], ["Sr", "1a", 0.6603, 0.7204, 0.9012], ["Sr", "1a", 0.6848, 0.801, 0.7186], ["Sr", "1a", 0.8238, 0.8909, 0.5278], ["Sr", "1a", 0.8713, 0.0465, 0.1902], ["Bi", "1a", 0.0212, 0.2485, 0.6094], ["Bi", "1a", 0.3383, 0.4038, 0.8598], ["Bi", "1a", 0.675, 0.6806, 0.1094], ["Bi", "1a", 0.8461, 0.9556, 0.3592], ["O", "1a", 0.0214, 0.6814, 0.1095], ["O", "1a", 0.0381, 0.526, 0.7933], ["O", "1a", 0.0817, 0.678, 0.9272], ["O", "1a", 0.0919, 0.0686, 0.295], ["O", "1a", 0.1524, 0.6894, 0.4186], ["O", "1a", 0.1639, 0.053, 0.5247], ["O", "1a", 0.1839, 0.4853, 0.5822], ["O", "1a", 0.2193, 0.1048, 0.6949], ["O", "1a", 0.231, 0.1444, 0.9131], ["O", "1a", 0.44, 0.6613, 0.8019], ["O", "1a", 0.4773, 0.8223, 0.0237], ["O", "1a", 0.5106, 0.0535, 0.1376], ["O", "1a", 0.5295, 0.212, 0.3041], ["O", "1a", 0.546, 0.5383, 0.1953], ["O", "1a", 0.5988, 0.1208, 0.7951], ["O", "1a", 0.6114, 0.8392, 0.4236], ["O", "1a", 0.6348, 0.2925, 0.9268], ["O", "1a", 0.6765, 0.5943, 0.6102], ["O", "1a", 0.7474, 0.2476, 0.4244], ["O", "1a", 0.7833, 0.0866, 0.635], ["O", "1a", 0.9076, 0.3078, 0.0813], ["O", "1a", 0.9231, 0.6827, 0.291]], "relaxed_in": "r²SCAN", "starting_structure": "a guess, made by putting other elements into another crystal's structure, and relaxing or resizing it with learned potentials"}, "values": {"lines_allowed_by_symmetry": 111, "strongest_line_cm-1": 620, "strongest_line_percent_of_area": 20, "strongest_line_efficiency_1e-9_per_cm_per_sr": 390, "total_efficiency_1e-9_per_cm_per_sr": 2000, "lines": [{"frequency_cm-1": 40, "symmetry": "A", "area_percent_of_strongest": null, "kinetic_energy_and_motion": "Sr 50%, Bi 35%, O 16%"}, {"frequency_cm-1": 42, "symmetry": "A", "area_percent_of_strongest": null, "kinetic_energy_and_motion": "Sr 52%, Bi 33%"}, {"frequency_cm-1": 47, "symmetry": "A", "area_percent_of_strongest": null, "kinetic_energy_and_motion": "Sr 46%, Bi 38%, O 16%"}, {"frequency_cm-1": 49, "symmetry": "A", "area_percent_of_strongest": null, "kinetic_energy_and_motion": "Sr 46%, Bi 39%"}, {"frequency_cm-1": 72, "symmetry": "A", "area_percent_of_strongest": 1, "kinetic_energy_and_motion": "Sr 46%, Bi 36%, O 18%"}, {"frequency_cm-1": 75, "symmetry": "A", "area_percent_of_strongest": 2, "kinetic_energy_and_motion": "Sr 46%, Bi 36%, O 19%"}, {"frequency_cm-1": 82, "symmetry": "A", "area_percent_of_strongest": "<1", "kinetic_energy_and_motion": "Sr 55%, Bi 28%, O 17%"}, {"frequency_cm-1": 85, "symmetry": "A", "area_percent_of_strongest": 1, "kinetic_energy_and_motion": "Sr 74%, O 16%"}, {"frequency_cm-1": 86, "symmetry": "A", "area_percent_of_strongest": "<1", "kinetic_energy_and_motion": "Sr 63%, Bi 27%"}, {"frequency_cm-1": 90, "symmetry": "A", "area_percent_of_strongest": "<1", "kinetic_energy_and_motion": "Sr 72%, Bi 17%"}, {"frequency_cm-1": 92, "symmetry": "A", "area_percent_of_strongest": "<1", "kinetic_energy_and_motion": "Sr 72%, Bi 20%"}, {"frequency_cm-1": 100, "symmetry": "A", "area_percent_of_strongest": "<1", "kinetic_energy_and_motion": "Sr 68%, Bi 24%"}, {"frequency_cm-1": 103, "symmetry": "A", "area_percent_of_strongest": 1, "kinetic_energy_and_motion": "Sr 60%, Bi 23%, O 17%"}, {"frequency_cm-1": 104, "symmetry": "A", "area_percent_of_strongest": 2, "kinetic_energy_and_motion": "Sr 75%, Bi 16%"}, {"frequency_cm-1": 107, "symmetry": "A", "area_percent_of_strongest": "<1", "kinetic_energy_and_motion": "Sr 73%"}, {"frequency_cm-1": 110, "symmetry": "A", "area_percent_of_strongest": 2, "kinetic_energy_and_motion": "Sr 72%, Bi 17%"}, {"frequency_cm-1": 114, "symmetry": "A", "area_percent_of_strongest": 2, "kinetic_energy_and_motion": "Sr 58%, Bi 26%, O 16%"}, {"frequency_cm-1": 119, "symmetry": "A", "area_percent_of_strongest": 1, "kinetic_energy_and_motion": "Sr 74%"}, {"frequency_cm-1": 120, "symmetry": "A", "area_percent_of_strongest": 1, "kinetic_energy_and_motion": "Sr 69%, Bi 17%"}, {"frequency_cm-1": 125, "symmetry": "A", "area_percent_of_strongest": "<1", "kinetic_energy_and_motion": "Sr 46%, Bi 41%"}, {"frequency_cm-1": 126, "symmetry": "A", "area_percent_of_strongest": "<1", "kinetic_energy_and_motion": "Sr 63%, O 20%, Bi 17%"}, {"frequency_cm-1": 130, "symmetry": "A", "area_percent_of_strongest": 1, "kinetic_energy_and_motion": "Sr 76%"}, {"frequency_cm-1": 131, "symmetry": "A", "area_percent_of_strongest": "<1", "kinetic_energy_and_motion": "Sr 64%, O 19%, Bi 17%"}, {"frequency_cm-1": 132, "symmetry": "A", "area_percent_of_strongest": "<1", "kinetic_energy_and_motion": "Sr 72%, O 16%"}, {"frequency_cm-1": 134, "symmetry": "A", "area_percent_of_strongest": "<1", "kinetic_energy_and_motion": "Sr 76%"}, {"frequency_cm-1": 135, "symmetry": "A", "area_percent_of_strongest": "<1", "kinetic_energy_and_motion": "Sr 68%, Bi 19%"}, {"frequency_cm-1": 139, "symmetry": "A", "area_percent_of_strongest": "<1", "kinetic_energy_and_motion": "Sr 70%, O 22%"}, {"frequency_cm-1": 142, "symmetry": "A", "area_percent_of_strongest": 2, "kinetic_energy_and_motion": "Sr 87%"}, {"frequency_cm-1": 143, "symmetry": "A", "area_percent_of_strongest": 1, "kinetic_energy_and_motion": "Sr 73%, O 20%"}, {"frequency_cm-1": 144, "symmetry": "A", "area_percent_of_strongest": 1, "kinetic_energy_and_motion": "Sr 64%, Bi 20%, O 16%"}, {"frequency_cm-1": 147, "symmetry": "A", "area_percent_of_strongest": "<1", "kinetic_energy_and_motion": "Sr 80%"}, {"frequency_cm-1": 150, "symmetry": "A", "area_percent_of_strongest": "<1", "kinetic_energy_and_motion": "Sr 72%, Bi 16%"}, {"frequency_cm-1": 152, "symmetry": "A", "area_percent_of_strongest": "<1", "kinetic_energy_and_motion": "Sr 68%, O 26%"}, {"frequency_cm-1": 154, "symmetry": "A", "area_percent_of_strongest": 1, "kinetic_energy_and_motion": "Sr 70%, O 28%"}, {"frequency_cm-1": 157, "symmetry": "A", "area_percent_of_strongest": 1, "kinetic_energy_and_motion": "Sr 81%"}, {"frequency_cm-1": 159, "symmetry": "A", "area_percent_of_strongest": "<1", "kinetic_energy_and_motion": "Sr 55%, O 40%"}, {"frequency_cm-1": 160, "symmetry": "A", "area_percent_of_strongest": "<1", "kinetic_energy_and_motion": "Sr 70%, O 17%"}, {"frequency_cm-1": 161, "symmetry": "A", "area_percent_of_strongest": "<1", "kinetic_energy_and_motion": "Sr 72%, O 20%"}, {"frequency_cm-1": 163, "symmetry": "A", "area_percent_of_strongest": 1, "kinetic_energy_and_motion": "Sr 69%, O 16%"}, {"frequency_cm-1": 166, "symmetry": "A", "area_percent_of_strongest": "<1", "kinetic_energy_and_motion": "Sr 58%, O 35%"}, {"frequency_cm-1": 169, "symmetry": "A", "area_percent_of_strongest": 2, "kinetic_energy_and_motion": "O 53%, Sr 45%"}, {"frequency_cm-1": 171, "symmetry": "A", "area_percent_of_strongest": 3, "kinetic_energy_and_motion": "Sr 56%, O 38%"}, {"frequency_cm-1": 172, "symmetry": "A", "area_percent_of_strongest": 2, "kinetic_energy_and_motion": "Sr 67%, O 20%"}, {"frequency_cm-1": 176, "symmetry": "A", "area_percent_of_strongest": 5, "kinetic_energy_and_motion": "O 57%, Sr 37%"}, {"frequency_cm-1": 177, "symmetry": "A", "area_percent_of_strongest": 3, "kinetic_energy_and_motion": "Sr 82%"}, {"frequency_cm-1": 183, "symmetry": "A", "area_percent_of_strongest": 2, "kinetic_energy_and_motion": "O 54%, Sr 37%"}, {"frequency_cm-1": 184, "symmetry": "A", "area_percent_of_strongest": 2, "kinetic_energy_and_motion": "Sr 58%, O 32%"}, {"frequency_cm-1": 187, "symmetry": "A", "area_percent_of_strongest": 2, "kinetic_energy_and_motion": "Sr 47%, O 42%"}, {"frequency_cm-1": 188, "symmetry": "A", "area_percent_of_strongest": 4, "kinetic_energy_and_motion": "O 56%, Sr 39%"}, {"frequency_cm-1": 194, "symmetry": "A", "area_percent_of_strongest": 1, "kinetic_energy_and_motion": "Sr 44%, O 44%"}, {"frequency_cm-1": 196, "symmetry": "A", "area_percent_of_strongest": "<1", "kinetic_energy_and_motion": "O 68%, Sr 25%"}, {"frequency_cm-1": 201, "symmetry": "A", "area_percent_of_strongest": 10, "kinetic_energy_and_motion": "Sr 74%, O 24%"}, {"frequency_cm-1": 205, "symmetry": "A", "area_percent_of_strongest": 2, "kinetic_energy_and_motion": "O 73%, Sr 19%"}, {"frequency_cm-1": 211, "symmetry": "A", "area_percent_of_strongest": 3, "kinetic_energy_and_motion": "O 80%, Sr 17%"}, {"frequency_cm-1": 219, "symmetry": "A", "area_percent_of_strongest": 1, "kinetic_energy_and_motion": "O 78%, Sr 16%"}, {"frequency_cm-1": 220, "symmetry": "A", "area_percent_of_strongest": 2, "kinetic_energy_and_motion": "O 70%, Sr 23%"}, {"frequency_cm-1": 223, "symmetry": "A", "area_percent_of_strongest": 3, "kinetic_energy_and_motion": "Sr 54%, O 30%, Bi 16%"}, {"frequency_cm-1": 234, "symmetry": "A", "area_percent_of_strongest": "<1", "kinetic_energy_and_motion": "O 90%; bends BiO₆ groups"}, {"frequency_cm-1": 244, "symmetry": "A", "area_percent_of_strongest": 2, "kinetic_energy_and_motion": "O 92%"}, {"frequency_cm-1": 246, "symmetry": "A", "area_percent_of_strongest": 1, "kinetic_energy_and_motion": "O 92%"}, {"frequency_cm-1": 249, "symmetry": "A", "area_percent_of_strongest": 3, "kinetic_energy_and_motion": "O 88%"}, {"frequency_cm-1": 252, "symmetry": "A", "area_percent_of_strongest": 6, "kinetic_energy_and_motion": "O 89%"}, {"frequency_cm-1": 259, "symmetry": "A", "area_percent_of_strongest": 2, "kinetic_energy_and_motion": "O 95%"}, {"frequency_cm-1": 260, "symmetry": "A", "area_percent_of_strongest": 2, "kinetic_energy_and_motion": "O 95%"}, {"frequency_cm-1": 264, "symmetry": "A", "area_percent_of_strongest": 2, "kinetic_energy_and_motion": "O 88%; bends BiO₆ groups"}, {"frequency_cm-1": 269, "symmetry": "A", "area_percent_of_strongest": 2, "kinetic_energy_and_motion": "O 85%"}, {"frequency_cm-1": 273, "symmetry": "A", "area_percent_of_strongest": 2, "kinetic_energy_and_motion": "O 90%"}, {"frequency_cm-1": 278, "symmetry": "A", "area_percent_of_strongest": 4, "kinetic_energy_and_motion": "O 91%"}, {"frequency_cm-1": 281, "symmetry": "A", "area_percent_of_strongest": 1, "kinetic_energy_and_motion": "O 85%"}, {"frequency_cm-1": 289, "symmetry": "A", "area_percent_of_strongest": 3, "kinetic_energy_and_motion": "O 85%; bends BiO₆ groups"}, {"frequency_cm-1": 291, "symmetry": "A", "area_percent_of_strongest": 2, "kinetic_energy_and_motion": "O 89%"}, {"frequency_cm-1": 293, "symmetry": "A", "area_percent_of_strongest": 1, "kinetic_energy_and_motion": "O 85%; bends BiO₆ groups"}, {"frequency_cm-1": 302, "symmetry": "A", "area_percent_of_strongest": 1, "kinetic_energy_and_motion": "O 86%"}, {"frequency_cm-1": 303, "symmetry": "A", "area_percent_of_strongest": 2, "kinetic_energy_and_motion": "O 86%; bends BiO₆ groups"}, {"frequency_cm-1": 310, "symmetry": "A", "area_percent_of_strongest": "<1", "kinetic_energy_and_motion": "O 86%; bends BiO₅ groups"}, {"frequency_cm-1": 314, "symmetry": "A", "area_percent_of_strongest": "<1", "kinetic_energy_and_motion": "O 89%; bends BiO₆ groups"}, {"frequency_cm-1": 337, "symmetry": "A", "area_percent_of_strongest": 3, "kinetic_energy_and_motion": "O 99%; bends BiO₆ groups"}, {"frequency_cm-1": 339, "symmetry": "A", "area_percent_of_strongest": 2, "kinetic_energy_and_motion": "O 98%; bends BiO₆ groups"}, {"frequency_cm-1": 344, "symmetry": "A", "area_percent_of_strongest": 3, "kinetic_energy_and_motion": "O 99%; bends BiO₆ groups"}, {"frequency_cm-1": 346, "symmetry": "A", "area_percent_of_strongest": 4, "kinetic_energy_and_motion": "O 99%; bends BiO₆ groups"}, {"frequency_cm-1": 351, "symmetry": "A", "area_percent_of_strongest": 4, "kinetic_energy_and_motion": "O 97%; bends BiO₅ groups"}, {"frequency_cm-1": 351, "symmetry": "A", "area_percent_of_strongest": 4, "kinetic_energy_and_motion": "O 97%; bends BiO₅ groups"}, {"frequency_cm-1": 355, "symmetry": "A", "area_percent_of_strongest": 4, "kinetic_energy_and_motion": "O 97%; bends BiO₅ groups"}, {"frequency_cm-1": 356, "symmetry": "A", "area_percent_of_strongest": 2, "kinetic_energy_and_motion": "O 95%; bends BiO₅ groups"}, {"frequency_cm-1": 387, "symmetry": "A", "area_percent_of_strongest": 2, "kinetic_energy_and_motion": "O 95%; bends BiO₆ groups"}, {"frequency_cm-1": 388, "symmetry": "A", "area_percent_of_strongest": 1, "kinetic_energy_and_motion": "O 94%; bends BiO₆ groups"}, {"frequency_cm-1": 393, "symmetry": "A", "area_percent_of_strongest": 3, "kinetic_energy_and_motion": "O 95%; bends BiO₆ groups"}, {"frequency_cm-1": 426, "symmetry": "A", "area_percent_of_strongest": "<1", "kinetic_energy_and_motion": "O 97%; bends BiO₅ groups"}, {"frequency_cm-1": 428, "symmetry": "A", "area_percent_of_strongest": 1, "kinetic_energy_and_motion": "O 98%; bends BiO₅ groups"}, {"frequency_cm-1": 454, "symmetry": "A", "area_percent_of_strongest": 1, "kinetic_energy_and_motion": "O 99%; stretches Bi–O antisymmetrically"}, {"frequency_cm-1": 464, "symmetry": "A", "area_percent_of_strongest": 2, "kinetic_energy_and_motion": "O 98%; stretches Bi–O antisymmetrically"}, {"frequency_cm-1": 466, "symmetry": "A", "area_percent_of_strongest": 3, "kinetic_energy_and_motion": "O 98%; stretches Bi–O antisymmetrically"}, {"frequency_cm-1": 466, "symmetry": "A", "area_percent_of_strongest": 4, "kinetic_energy_and_motion": "O 98%; stretches Bi–O antisymmetrically"}, {"frequency_cm-1": 473, "symmetry": "A", "area_percent_of_strongest": 1, "kinetic_energy_and_motion": "O 98%; stretches Bi–O antisymmetrically"}, {"frequency_cm-1": 483, "symmetry": "A", "area_percent_of_strongest": "<1", "kinetic_energy_and_motion": "O 96%; stretches Bi–O antisymmetrically"}, {"frequency_cm-1": 495, "symmetry": "A", "area_percent_of_strongest": 4, "kinetic_energy_and_motion": "O 99%; stretches Bi–O antisymmetrically"}, {"frequency_cm-1": 508, "symmetry": "A", "area_percent_of_strongest": 2, "kinetic_energy_and_motion": "O 97%; stretches Bi–O antisymmetrically"}, {"frequency_cm-1": 518, "symmetry": "A", "area_percent_of_strongest": "<1", "kinetic_energy_and_motion": "O 96%; stretches Bi–O antisymmetrically"}, {"frequency_cm-1": 519, "symmetry": "A", "area_percent_of_strongest": "<1", "kinetic_energy_and_motion": "O 96%; stretches Bi–O antisymmetrically"}, {"frequency_cm-1": 529, "symmetry": "A", "area_percent_of_strongest": "<1", "kinetic_energy_and_motion": "O 95%; stretches Bi–O antisymmetrically"}, {"frequency_cm-1": 540, "symmetry": "A", "area_percent_of_strongest": 10, "kinetic_energy_and_motion": "O 95%; stretches Bi–O antisymmetrically"}, {"frequency_cm-1": 542, "symmetry": "A", "area_percent_of_strongest": 8, "kinetic_energy_and_motion": "O 97%; stretches Bi–O antisymmetrically"}, {"frequency_cm-1": 543, "symmetry": "A", "area_percent_of_strongest": 16, "kinetic_energy_and_motion": "O 97%; stretches Bi–O"}, {"frequency_cm-1": 566, "symmetry": "A", "area_percent_of_strongest": 1, "kinetic_energy_and_motion": "O 95%; stretches Bi–O antisymmetrically"}, {"frequency_cm-1": 606, "symmetry": "A", "area_percent_of_strongest": 6, "kinetic_energy_and_motion": "O 92%; stretches Bi–O antisymmetrically"}, {"frequency_cm-1": 610, "symmetry": "A", "area_percent_of_strongest": 11, "kinetic_energy_and_motion": "O 99%; stretches Bi–O symmetrically"}, {"frequency_cm-1": 617, "symmetry": "A", "area_percent_of_strongest": 49, "kinetic_energy_and_motion": "O 98%; stretches Bi–O"}, {"frequency_cm-1": 620, "symmetry": "A", "area_percent_of_strongest": 100, "kinetic_energy_and_motion": "O 98%; stretches Bi–O"}, {"frequency_cm-1": 625, "symmetry": "A", "area_percent_of_strongest": 43, "kinetic_energy_and_motion": "O 92%; stretches Bi–O antisymmetrically"}, {"frequency_cm-1": 630, "symmetry": "A", "area_percent_of_strongest": 67, "kinetic_energy_and_motion": "O 98%; stretches Bi–O"}, {"frequency_cm-1": 636, "symmetry": "A", "area_percent_of_strongest": 18, "kinetic_energy_and_motion": "O 91%; stretches Bi–O antisymmetrically"}], "optical_modes_by_where_symmetry_allows_them": {"Raman and infrared": "111A"}, "mean_electronic_permittivity": 3.85}, "ground_state": {"method": "r²SCAN", "program": "dft", "energy_above_hull_meV_per_atom": 0, "magnetic_order": "none"}, "notes_on_the_results": {"notes": ["Its lines under 50 cm⁻¹ aren't counted among the strongest, in the shares or in the efficiencies. They lie close to the laser's own line, and their areas go nearly as the inverse square of an unsure frequency. As calculated, and in percent of the strongest line above 50 cm⁻¹, those areas are under 1 at 40, 2 at 42, under 1 at 47 and under 1 at 49 cm⁻¹.", "The line at 630 cm⁻¹ is 67% as strong as the strongest, so the calculation's error could make them change places.", "In the vibration at 620 cm⁻¹, with the largest move of an atom taken as 0.1 Å, the first-order changes of length include −0.02 to +0.10 Å for Bi–O (2.02 to 2.14 Å long, and changing most at 2.02) and −0.09 to +0.02 Å for Sr–O (2.38 to 2.85 Å long, and changing most at 2.38).", "For the three strongest lines above 50 cm⁻¹, the sites with at least 15% of the kinetic energy are: O11 (24%), O16 (20%) and O14 (16%) in the A line at 620 cm⁻¹; O6 (43%) and O8 (38%) in the A line at 630 cm⁻¹; O14 (23%), O11 (21%) and O16 (16%) in the A line at 617 cm⁻¹. An element's sites are numbered in the structure's order.", "With a least direct gap of only 2.18 eV in r²SCAN, the Raman strengths are rough, and in our test a gap of 1.2 eV gave ZnO the wrong strongest line. They grow fast as a gap narrows, so any error in the gap shows in them, and a laser of 2.33 eV that is near the real gap, or above it, gives other strengths, by resonance."]}, "run_times": {"this_property": ["r²SCAN DFPT Γ-point phonons, permittivity and Born charges with their ground state (38 atoms, 30 k-points, further k-points of its own for the field's response): 15 min on 16 vCPUs (Intel Xeon).", "r²SCAN DFPT Raman tensors and χ⁽²⁾ with their ground state (38 atoms, 32 k-points, further k-points of its own for the field's response): 8.0 min on 16 vCPUs (AMD EPYC).", "Together these used 6.1 vCPU-hours."]}}